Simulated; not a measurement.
{"formula": "LaAs5", "space_group": "P2_1/m", "property": "band gap", "method": {"name": "HSE06, without phonons or spin–orbit coupling, but for the values that name the coupling", "program": "dft", "known_error": "In our tests on 27 semiconductors to which it gave under 1 eV, HSE06 missed the measured gap by 0.2 eV on average."}, "notes": ["The change that spin–orbit coupling makes to the gap is from HSE06 made self-consistent with it."], "values": {"band_gap_eV": 0.44, "gap_type": "direct", "valence_top_at": "Γ", "conduction_bottom_at": "Γ", "least_direct_gap_eV": 0.44, "band_gap_with_spin_orbit_eV": 0.44, "least_direct_gap_with_spin_orbit_eV": 0.44}, "structure": {"cell": {"a": 5.926, "b": 10.431, "c": 10.048, "beta": 105.26}, "sites": [["La", "2e", 0.0907, 0.25, 0.4465], ["La", "2e", 0.1451, 0.25, 0.988], ["As", "2e", 0.5521, 0.25, 0.3516], ["As", "2e", 0.6012, 0.25, 0.8754], ["As", "4f", 0.0693, 0.536, 0.846], ["As", "4f", 0.1383, 0.5447, 0.3824], ["As", "4f", 0.4563, 0.5824, 0.8201], ["As", "4f", 0.4942, 0.5999, 0.3199]], "relaxed_in": "r²SCAN", "starting_structure": "a guess, made by putting other elements into another crystal's structure, and relaxing or resizing it with learned potentials"}, "ground_state": {"method": "r²SCAN", "program": "dft", "energy_above_hull_meV_per_atom": 27, "band_gap_eV": 0.21, "magnetic_order": "none"}, "notes_on_the_results": {"notes": ["The remaining notes are on the crystal's structure and ground state.", "The crystal's distortion is lost on k-points that miss the zone's boundary, so those of its relaxation were chosen to include that boundary. In our tests on four trihalides with paired chains, that left the semilocal gap about 0.1 eV too wide."]}, "run_times": {"this_property": ["HSE06 single point with band energies, 2 runs (24 atoms, 24 k-points): 99 s (bands at 5 k-points) and 2.0 min (bands at 4 k-points) on 32 vCPUs (Intel Xeon).", "HSE06 single point with band energies, 2 runs (24 atoms, 6 k-points): 53 s (bands at 7 k-points) and 53 s (bands at 5 k-points) on 16 vCPUs.", "r²SCAN+SOC single point with band energies (24 atoms, 24 k-points, with a search for the band edges over many further k-points): 63 s on 16 vCPUs (Intel Xeon).", "HSE06+SOC single point (24 atoms, 6 k-points): 60 s on 32 vCPUs (AMD EPYC).", "HSE06+SOC single point with band energies (24 atoms, 6 k-points, bands at 5 k-points): 3.1 min on 32 vCPUs (AMD EPYC).", "Together these used 4.9 vCPU-hours."]}}